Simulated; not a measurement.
{"formula": "Zr2Mn3Ge", "space_group": "P6_3/mmc", "property": "magnetic ground state among collinear orders", "method": {"name": "r²SCAN", "program": "dft", "known_error": "On metals of V to Ni other than oxides and halides in our tests, it told rightly whether a magnet has a net moment or is an antiferromagnet in 82 of 96, made strong magnets' net moments 14% too large on average, and gave moments to 13 of 22 that have no magnetic order. Its competing phases and elements may have used any of our builds. Put on one zero, their energies agreed within 0.13 meV per atom in nine of ten, but about one magnetic run in fifty ended in another state."}, "notes": ["The moments are spins alone, and a site's is that within a sphere whose radius is about 0.4 of its atom's shortest bond.", "Plain r²SCAN's moments in the antiferromagnetic metals that we tested were about right where the measured ones are large, but 1 to 2 μB too high where those are about 2 μB or less. Plain r²SCAN also gives moments, small or large, to many metals that have no magnetic order.", "r²SCAN's large moments on Mn made several metals' volumes over 5% too large in our tests."], "caution": "Some of these results are doubtful; see the notes after them.", "values": {"magnetic_order": "antiferromagnetic", "kind_of_order_is_decided_in_this_method": true, "net_moment_μB_per_formula_unit": 0.0, "site_moments_μB": {"Zr": [0.46, -0.46], "Mn": [3.39, -3.39, 3.32, -3.32]}, "list_of_orders": [{"order": "the ground state's order (spins opposed in none of the Mn–Mn pairs at 2.58 Å, 2/3 at 2.72 Å and 1/3 at 4.48 Å)", "energy_meV_per_magnetic_atom": -43}, {"order": "spins opposed in none of the Mn–Mn pairs at 2.58 Å, 2/3 at 2.72 Å and 2/3 at 4.48 Å", "energy_meV_per_magnetic_atom": -26}, {"order": "parallel spins on Mn with Zr opposed", "energy_meV_per_magnetic_atom": 0}, {"order": "spins opposed in none of the Mn–Mn pairs at 2.58 Å, none at 2.72 Å and half at 4.48 Å", "energy_meV_per_magnetic_atom": 14.3}]}, "structure": {"cell": {"a": 5.292, "c": 8.311}, "sites": [["Zr", "4f", "1/3", "2/3", 0.0552], ["Mn", "6h", 0.8291, 0.6582, 0.25], ["Ge", "2a", 0, 0, 0]], "relaxed_in": "r²SCAN", "starting_structure": "a guess, made by putting other elements into another crystal's structure, and relaxing or resizing it with learned potentials"}, "ground_state": {"method": "r²SCAN", "program": "dft", "energy_above_hull_meV_per_atom": 63}, "notes_on_the_results": {"notes": ["By their coarse meshes of k-points, the list's energies can be several meV off.", "Spins are parallel out to 2.58 Å, and opposed in 2/3 of the Mn–Mn pairs at 2.71 Å.", "This is the lowest state found from 14 collinear starts. The list's distances and energies, per Mn, are from rougher runs with fewer k-points, on the structure relaxed from parallel spins. With the two compared states relaxed and with the full k-points, this state lies 52 meV per Mn below the state whose large Mn spins are parallel. The list leaves out further states, from +28 up.", "In its magnetic order, a distortion strains the crystal by up to 0.4% and shifts atoms by up to 0.04 Å, which is averaged out in the structure that is given."]}}